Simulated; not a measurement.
{"property": "local vibrational modes of a defect", "host": "α-quartz SiO₂", "formula": "SiO2", "defect": "C on a site of Si paired with a vacancy of O", "symbol": "C_Si–v_O", "charge": "+2", "space_group_of_the_host": "P3_221", "series": ["Local modes of C on a site of Si paired with another defect, in α-quartz SiO₂", "Local modes of C_Si–v_O in α-quartz SiO₂, by charge", "Local modes of C_Si–v_O(+2) across hosts"], "method": "Every value is calculated by DFT, and not measured, in the plane-wave PAW program VASP 6.6.1, and is in the meta-GGA r²SCAN unless it's under another method's name. The cell has 72 sites, on the lattice of r²SCAN in our DFT code, with one mean-value k-point, a cutoff of 500 eV and the PAW files C_GW_new, O_GW_new and Si. Its charge has a uniform background, and its forces no correction for that. Each run began with a rough one in PBEsol, from neutral atoms, whose mismatch in charge can set off a BRMIX warning there. The form and spin that it starts from were the lowest at this charge in HSE06, in a search of many sites, shapes and spins in our DFT code, on an earlier build, in which this charge is stable for some Fermi levels. That leaves out states whose carrier spreads into the host's bands. Such a search misses a lower form in about 4% of cases. r²SCAN relaxed that start, and moved the light atom (C#1) by ±0.02 Å along three axes. The other force constants began as the perfect supercell's in r²SCAN, with guessed springs for new bonds. Those that a local mode needs were then calculated, by further moves along it, until at least 95% of it lay along calculated moves. That analysis is by our own code. To compare methods, the screened hybrid HSE06 and the GGAs PBEsol and RPBE were each set to relax the defect in that cell, and to move it there along the highest of those modes, up to three (only the highest of a degenerate set), allowing for a small change in their shape. All keep that one lattice. Each method's own would change its values. There is no dispersion term, spin–orbit coupling, temperature or zero-point expansion of the lattice.", "lab_check": "For modes of heavier atoms, r²SCAN passed a check against 45 measured lines in semiconductors, with none in an oxide. It found no mode for one. Its harmonic values of the rest were 2.0% off on average and 9% at worst, and its changes between defects in one host were 8% off, with the right sign in 269 of the 270 that were over 3%. HSE06 was about 2% off, and PBEsol and RPBE 3 to 4% too low. Over both H and heavier atoms, 45 isotope shifts were 4.6% off. Most of the measured lines were read in abstracts, reviews and tables, and no mode in a gap of the host's bands was among them.", "known_error": "In 95 defects in oxides, nitrides and other crystals with wide gaps, a cell of about twice this size changed local modes by 0.5% on average and 2.6% at most, but for one that relaxed otherwise. A 2×2×2 k-mesh changed those of about 120 defects by 0.2% on average and 3% at most. Harder PAW files at 950 eV changed 115 defects' modes by 0.5% on average and 7% at most. Moving every atom changed three defects' by at most 0.2%. A mode near a band's edge can count as local in one cell and not in another, and one can be missed if it's weakly localised, above all in a gap, or if it lies mostly on a displaced neighbour. Under 1,000 cm⁻¹ HSE06's values, which come from its forces, are now and then rough. ", "definitions": "A local mode here lies outside the perfect crystal's phonon bands (over 1% above their top, or in a gap and 2.5% clear of them), and has at least 30% of its kinetic energy on the light atoms and their neighbours. The defect's other atoms may have modes of their own, which are given apart, and only where they were calculated and lie over 2% above the bands. The point group is that of the atoms within about 3 Å of the defect, to 0.05 Å. Modes that it makes degenerate are given as one, at their mean, since the cell's shape and its k-points can split them, and can lower the point group too. Wavenumbers are harmonic unless they're called anharmonic, and are for each element's commonest isotope. Whether a mode shows in infrared absorption or Raman scattering isn't calculated. A light atom's force constants and own wavenumbers are with every other atom held, along its three principal axes, and aren't lines of a spectrum. Its quartiles are those of the wavenumbers among which its kinetic energy along that axis is shared once all atoms move. Inside the host's bands these are rough, since they rest mostly on the perfect crystal's force constants, and are no sharp lines. A small v is a vacancy.", "notes": ["The partly guessed force constants suggest a further mode above the host's bands, on the defect's other atoms. It wasn't calculated, and may be false."], "structure_in_r²SCAN": {"shape": "One C lies 0.67 Å from a 4-fold site of Si, with 3 O at 1.27 to 1.29 Å. One Si lies between the sites, with 4 O at 1.58 to 1.84 Å. A 2-fold site of O is empty, 2.26 Å from the C and 2.95 Å from the Si. A 4-fold site of Si is empty, 3.65 Å from the C and 1.34 Å from the Si. The two empty sites are 1.62 Å apart. Those two atoms are 4.94 Å apart.", "point_group": "C1", "atoms_Å": {"C#1": "0.000 0.000 0.000", "O#2": "-0.966 0.229 0.798", "O#3": "-0.192 -0.652 -1.089", "O#4": "1.167 0.467 0.270", "Si#5": "-2.312 3.199 -2.965"}, "largest_force_left_eV/Å": 0.005}, "electrons_in_r²SCAN": {"net_spin_μB": 0, "least_gap_within_one_spin_at_the_k_point_eV": 5.28, "energies_of_other_net_spins_above_it_unrelaxed_eV": {"2 μB": 5.7}}, "top_of_the_host's_phonon_bands_in_r²SCAN": "1226 cm⁻¹, from the force constants of a perfect cell of 144 sites. Those lack the long-range field of the longest longitudinal optical waves, which may lie higher, or in a gap. Without that field a gap among the optical bands can also close, and a mode in it then isn't listed.", "local_modes": [{"r²SCAN_wavenumber_cm⁻¹": 1536, "degeneracy": 1, "lies": "25% above the host's phonon bands", "motion": "It mainly stretches O#2–C#1.", "shares_of_its_kinetic_energy": {"C#1": 0.66, "O#2": 0.23, "O#3": 0.05}, "moves_for_a_longest_of_1": {"C#1": "0.68 -0.26 -0.69", "O#2": "-0.41 0.09 0.30", "O#3": "-0.01 0.12 0.20", "O#4": "-0.11 -0.02 0.00"}, "changes_of_bonds_with_those_moves": {"C#1–O#2": 1.51, "C#1–O#3": -0.85, "C#1–O#4": -0.48}, "direction_of_C#1's_move": "47° from the c axis", "isotopes_in_r²SCAN": [{"change": "¹³C in place of ¹²C at C#1", "wavenumber_cm⁻¹": 1497, "shift_cm⁻¹": -39.2}, {"change": "¹⁸O in place of ¹⁶O at O#2", "wavenumber_cm⁻¹": 1518, "shift_cm⁻¹": -18.6}], "by_method_cm⁻¹": {"r²SCAN": 1536, "HSE06": 1582, "PBEsol": 1523, "RPBE": 1485}, "methods'_range_as_%_of_their_mean": 6.3}, {"r²SCAN_wavenumber_cm⁻¹": 1490, "degeneracy": 1, "lies": "22% above the host's phonon bands", "shares_of_its_kinetic_energy": {"C#1": 0.67, "O#4": 0.16, "O#3": 0.11}, "moves_for_a_longest_of_1": {"C#1": "-0.71 -0.45 -0.55", "O#2": "0.09 0.00 -0.02", "O#3": "0.07 0.18 0.29", "O#4": "0.37 0.14 0.14"}, "changes_of_bonds_with_those_moves": {"C#1–O#2": -0.2, "C#1–O#3": -1.15, "C#1–O#4": 1.34}, "direction_of_C#1's_move": "57° from the c axis", "isotopes_in_r²SCAN": [{"change": "¹³C in place of ¹²C at C#1", "wavenumber_cm⁻¹": 1451, "shift_cm⁻¹": -38.8}], "by_method_cm⁻¹": {"r²SCAN": 1490, "HSE06": 1534, "PBEsol": 1477, "RPBE": 1438}, "methods'_range_as_%_of_their_mean": 6.5}], "light_atoms_in_r²SCAN": [{"atom": "C#1", "neighbours_Å": {"O#2": 1.274, "O#3": 1.284, "O#4": 1.286}, "principal_axes": [{"axis": "-0.64 0.29 0.71", "force_constant_eV/Å²": 76.0, "own_wavenumber_cm⁻¹": 1312, "quartiles_cm⁻¹": [780, 1540, 1540]}, {"axis": "-0.75 -0.42 -0.50", "force_constant_eV/Å²": 71.4, "own_wavenumber_cm⁻¹": 1272, "quartiles_cm⁻¹": [800, 1490, 1490]}, {"axis": "-0.16 0.86 -0.49", "force_constant_eV/Å²": 22.7, "own_wavenumber_cm⁻¹": 717, "quartiles_cm⁻¹": [700, 790, 820]}]}], "bonds_by_method_Å": {"mean from C#1 to O#2, O#3 and O#4": {"r²SCAN": 1.281, "HSE06": 1.275, "PBEsol": 1.286, "RPBE": 1.294}}, "host_crystal": {"primitive_cell_Å": ["4.9192 0.0000 0.0000", "-2.4596 4.2602 0.0000", "0.0000 0.0000 5.4160"], "supercell_matrices": {"72 sites": [[-1, -2, -1], [1, 2, -1], [2, 0, -1]]}}, "run_times": ["r²SCAN relaxation, force constants and local modes, in VASP, in the small cell (71 atoms): 2,985 s on 16 vCPUs (AMD EPYC).", "HSE06 relaxation and displacements, in VASP, in the small cell (71 atoms): 2,462 s on 16 vCPUs (Intel Xeon).", "PBEsol relaxation and displacements, in VASP, in the small cell (71 atoms): 529 s on 16 vCPUs (AMD EPYC).", "RPBE relaxation and displacements, in VASP, in the small cell (71 atoms): 521 s on 16 vCPUs (Intel Xeon).", "r²SCAN single point at another spin, in VASP, in the small cell (71 atoms): 138 s on 16 vCPUs (AMD EPYC)."]}